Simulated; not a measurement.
{"series": "The 180° wall on (010), with the tetragonal pattern kept and the polar layers in register, moving so that each oxygen stays within its own tetrahedron of cations, in Hf₀.₅Zr₀.₅O₂ (ordered, in planes that alternate along c), a bulk crystal strained across its polar axis, by −1% in both directions, with c relaxed, as in a film, with a defect at (0, 0, 0) of the non-polar parent's cell, in a supercell of 216 sites", "what_changes": "the defect", "about": "These values are gathered from the members' own records, and the series may have further members that aren't given here. A pair of members is compared in the methods that have both. The methods disagree on it if two put it in opposite orders, each by more than any stated margin, and it's otherwise too close to tell if one is within that margin. Signs are counted likewise. A percentage is null where the mean size is within the margin. Agreement between methods doesn't show that they're right.", "quantities": [{"quantity": "the defect's binding energy to the wall, in eV", "methods_and_checks": ["Plane-wave PAW DFT at 0 K in the DFT code. The structures are r²SCAN+rVV10's, and the other methods are single points on those, scaled to their own lattices. No measured binding energy was found. In cells of 1.5 to 2.25 times the area, those of 54 cases in wurtzites changed on average by 7% of their mean size (one more took another form), three in PbTiO₃ by 27% and nine in HfO₂ by 23%."], "members": [{"member": "Al in place of Hf, with a charge of −1", "note": "At 2 of its places the flat wall was no minimum, and all or part of it moved with no barrier. At its lowest place the wall is partway through a step. Holding it there costs more for a larger area, so the binding depends on the defects' spacing.", "r²SCAN+rVV10": 0.364, "r²SCAN": 0.352, "PBEsol": 0.354, "LDA": 0.447, "HSE06": 0.356}, {"member": "La in place of Hf, with a charge of −1", "note": "From 3 of its places all or part of the flat wall leant or moved, as it relaxed or in the search for lower forms. At its lowest place the wall is partway through a step. Holding it there costs more for a larger area, so the binding depends on the defects' spacing.", "r²SCAN+rVV10": 0.326, "r²SCAN": 0.269, "PBEsol": 0.365, "LDA": 0.507, "HSE06": 0.312}, {"member": "Si in place of Hf, neutral", "note": "At 2 of its places the flat wall was no minimum, and all or part of it moved with no barrier. At its lowest place the wall is partway through a step. Holding it there costs more for a larger area, so the binding depends on the defects' spacing.", "r²SCAN+rVV10": 0.931, "r²SCAN": 0.925, "PBEsol": 0.811, "LDA": 0.907, "HSE06": 0.899}, {"member": "Y in place of Hf, with a charge of −1", "note": "At 2 of its places the flat wall was no minimum, and all or part of it moved with no barrier. At its lowest place the wall is partway through a step. Holding it there costs more for a larger area, so the binding depends on the defects' spacing.", "r²SCAN+rVV10": 0.24, "r²SCAN": 0.175, "PBEsol": 0.256, "LDA": 0.409, "HSE06": 0.21}, {"member": "Zr in place of Hf, neutral", "r²SCAN+rVV10": 0.028, "r²SCAN": 0.026, "PBEsol": 0.024, "LDA": 0.03, "HSE06": 0.021}], "agreement": {"margin": 0.02, "all methods": {"on_each_member's_sign": {"agree": 5, "disagree": 0}, "on_each_pair's_order": {"agree": 9, "disagree": 1}}, "r²SCAN against r²SCAN+rVV10": {"on_each_member's_sign": {"agree": 5, "disagree": 0}, "on_each_pair's_order": {"agree": 10, "disagree": 0}, "mean_difference": -0.0284, "mean_absolute_difference_as_percent_of_the_mean_size": 7.5, "mean_absolute_difference_in_changes_between_members_as_percent_of_their_mean_size": 9.2}, "PBEsol against r²SCAN+rVV10": {"on_each_member's_sign": {"agree": 5, "disagree": 0}, "on_each_pair's_order": {"agree": 9, "disagree": 0, "too_close_to_tell": 1}, "mean_difference": -0.0158, "mean_absolute_difference_as_percent_of_the_mean_size": 10.0, "mean_absolute_difference_in_changes_between_members_as_percent_of_their_mean_size": 17.8}, "LDA against r²SCAN+rVV10": {"on_each_member's_sign": {"agree": 5, "disagree": 0}, "on_each_pair's_order": {"agree": 9, "disagree": 1}, "mean_difference": 0.0822, "mean_absolute_difference_as_percent_of_the_mean_size": 24.3, "mean_absolute_difference_in_changes_between_members_as_percent_of_their_mean_size": 29.9}, "HSE06 against r²SCAN+rVV10": {"on_each_member's_sign": {"agree": 5, "disagree": 0}, "on_each_pair's_order": {"agree": 10, "disagree": 0}, "mean_difference": -0.0182, "mean_absolute_difference_as_percent_of_the_mean_size": 4.8, "mean_absolute_difference_in_changes_between_members_as_percent_of_their_mean_size": 3.7}}}, {"quantity": "the highest climb to pass the defect, in the harder direction, less the clean wall's barrier, in eV", "methods_and_checks": ["Plane-wave PAW DFT at 0 K in the DFT code. The structures are r²SCAN+rVV10's, and the other methods are single points on those, scaled to their own lattices. These barriers are for a periodic cell, and none has been checked against a measurement. In AlN eight defects' effects on one changed by 100% of their mean size, on average, in a cell of twice the area."], "members": [{"member": "Al in place of Hf, with a charge of −1", "note": "At 2 of its places the flat wall was no minimum, and all or part of it moved with no barrier. At its lowest place the wall is partway through a step. Holding it there costs more for a larger area, so the binding depends on the defects' spacing. The LDA's value may leave out a well halfway through the step.", "r²SCAN+rVV10": 0.364, "r²SCAN": 0.353, "PBEsol": 0.354, "LDA": 0.448, "HSE06": 0.357}, {"member": "La in place of Hf, with a charge of −1", "note": "From 3 of its places all or part of the flat wall leant or moved, as it relaxed or in the search for lower forms. At its lowest place the wall is partway through a step. Holding it there costs more for a larger area, so the binding depends on the defects' spacing. The LDA's value may leave out a well halfway through the step.", "r²SCAN+rVV10": 0.538, "r²SCAN": 0.474, "PBEsol": 0.531, "LDA": 0.637, "HSE06": 0.472}, {"member": "Si in place of Hf, neutral", "note": "At 2 of its places the flat wall was no minimum, and all or part of it moved with no barrier. At its lowest place the wall is partway through a step. Holding it there costs more for a larger area, so the binding depends on the defects' spacing. The LDA's value may leave out a well halfway through the step.", "r²SCAN+rVV10": 0.932, "r²SCAN": 0.926, "PBEsol": 0.811, "LDA": 0.908, "HSE06": 0.899}, {"member": "Y in place of Hf, with a charge of −1", "note": "At 2 of its places the flat wall was no minimum, and all or part of it moved with no barrier. At its lowest place the wall is partway through a step. Holding it there costs more for a larger area, so the binding depends on the defects' spacing. The LDA's value may leave out a well halfway through the step.", "r²SCAN+rVV10": 0.422, "r²SCAN": 0.369, "PBEsol": 0.413, "LDA": 0.509, "HSE06": 0.368}, {"member": "Zr in place of Hf, neutral", "note": "The LDA's value may leave out a well halfway through the step.", "r²SCAN+rVV10": 0.035, "r²SCAN": 0.031, "PBEsol": 0.029, "LDA": 0.038, "HSE06": 0.022}], "agreement": {"margin": 0.02, "all methods": {"on_each_member's_sign": {"agree": 5, "disagree": 0}, "on_each_pair's_order": {"agree": 9, "disagree": 0, "too_close_to_tell": 1}}, "r²SCAN against r²SCAN+rVV10": {"on_each_member's_sign": {"agree": 5, "disagree": 0}, "on_each_pair's_order": {"agree": 9, "disagree": 0, "too_close_to_tell": 1}, "mean_difference": -0.0276, "mean_absolute_difference_as_percent_of_the_mean_size": 6.0, "mean_absolute_difference_in_changes_between_members_as_percent_of_their_mean_size": 8.5}, "PBEsol against r²SCAN+rVV10": {"on_each_member's_sign": {"agree": 5, "disagree": 0}, "on_each_pair's_order": {"agree": 10, "disagree": 0}, "mean_difference": -0.0306, "mean_absolute_difference_as_percent_of_the_mean_size": 6.7, "mean_absolute_difference_in_changes_between_members_as_percent_of_their_mean_size": 11.8}, "LDA against r²SCAN+rVV10": {"on_each_member's_sign": {"agree": 5, "disagree": 0}, "on_each_pair's_order": {"agree": 10, "disagree": 0}, "mean_difference": 0.0498, "mean_absolute_difference_as_percent_of_the_mean_size": 13.0, "mean_absolute_difference_in_changes_between_members_as_percent_of_their_mean_size": 16.8}, "HSE06 against r²SCAN+rVV10": {"on_each_member's_sign": {"agree": 5, "disagree": 0}, "on_each_pair's_order": {"agree": 9, "disagree": 0, "too_close_to_tell": 1}, "mean_difference": -0.0346, "mean_absolute_difference_as_percent_of_the_mean_size": 7.6, "mean_absolute_difference_in_changes_between_members_as_percent_of_their_mean_size": 8.1}}}]}